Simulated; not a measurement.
{"material": "Fm-3m GeTe(100) on F-43m ScPdSb(100)", "family": "junctions of semiconductors and insulators", "design": {"substrate": "ScPdSb", "film": "GeTe Fm-3m", "fit": 1}, "method": "One abrupt interface between two stoichiometric slabs in vacuum, at 0 K, with the film strained to the substrate. Indices are on the axes of each space group's standard setting. Each crystal was relaxed beforehand in r²SCAN+rVV10 in VASP. The learned potential PET-MAD ranked its faces and endings, and with D3 chose the arrangement, and but for magnetic metals and some other magnets set the film's thinning and inner displacements and each slab's far face, which DFT holds as they are. r²SCAN+rVV10 in our DFT code (PAW, 480 eV, dipole correction) relaxed up to 6 Å on each side of the interface, and the same atoms of each slab alone, for up to three pairs of endings. The values are those of the pair with the highest work of separation less the cost of its two cuts, which is the potential's less what the bare slabs gain in DFT. Band edges are those of the unstrained bulk crystals in HSE06, plus any spin–orbit shift from r²SCAN in VASP, lined up by the atoms' potentials in each slab's middle, and followed to the interface along any field there.", "check_against_measurements": {"summary": "The valence offsets were compared with published measurements on 103 pairs, whatever face was measured, and the conduction offsets on 40, many of them derived from measured gaps. They were 0.91 and 0.93 eV off (root mean square). Half of the valence offsets were within 0.38 eV, but 19 missed by over 1 eV, and the worst by 3.9 eV. Sorted afterwards, those with a face that is said to be made neutral by a partly filled plane, or with a warning of a field, did no better than predicting no change, and those with a gap of over 6 eV were about 1.2 eV off. The work and the dipole are unchecked. About a fifth of the library was added after this comparison: most of its magnets, ordered alloys and semimetals, every crystal of over 24 atoms, and those with Pr, Nd or a noble gas.", "properties": {"valence offset": {"bar": "missed, with a mean error in a change of 0.92 eV, against a bar of 0.35 and 1.76 for predicting no change", "least_change_taken_as_resolved": "0.95 eV"}, "conduction offset": {"bar": "missed, with a mean error in a change of 0.70 eV, against a bar of 0.35 and 1.42 for predicting no change", "least_change_taken_as_resolved": "0.95 eV"}}}, "known_limit": "Our DFT code often warns that a k-mesh, which is shifted off Γ, lacks the crystal's symmetry. For 107 bulk crystals with that warning, the HSE06 gaps were within 0.1 eV of VASP's. Its effect on the slabs is untested.", "warnings": ["Spin–orbit coupling may close or invert GeTe's gap, which these edges don't allow for, so they may be out by a few tenths of an eV.", "Nothing tests how far the two crystals would react in time, or whether this interface could be grown. Other faces, endings or oxygen contents can give very different values."], "caution": "Some of these results are doubtful; see the notes after them.", "substrate": {"formula": "ScPdSb", "space_group": "F-43m", "lattice_lengths_A": [6.328, 6.328, 6.328], "face": "(100)", "cells_in_the_ending": 2, "outer_planes_before_relaxing": "Pd, Sc₂Sb₂ at 1.6 Å", "on_the_relaxed_bare_face": "each element's outermost atom lies at a depth of 0.0 Å for Pd, 1.1 Å for Sb and 1.3 Å for Sc", "hse06_gap_eV": 0.4, "r2scan_rvv10_gap_without_spin_orbit_coupling_eV": 0.33, "spin_orbit_coupling_included": true, "bare_ionisation_energy_eV": 3.82, "bare_electron_affinity_eV": 3.42}, "film": {"formula": "GeTe", "space_group": "Fm-3m", "lattice_lengths_A": [5.945, 5.945, 5.945], "face": "(100)", "cells_in_the_ending": 1, "outer_planes_before_relaxing": "GeTe, GeTe at 3.0 Å", "on_the_relaxed_bare_face": "each element's outermost atom lies at a depth of 0.0 Å for Te and 0.3 Å for Ge", "note": "The lattice lengths are the unstrained crystal's, and the bare levels the strained film's.", "hse06_gap_eV": 0.28, "r2scan_rvv10_gap_without_spin_orbit_coupling_eV": 0.12, "spin_orbit_coupling_included": true, "bare_ionisation_energy_eV": 4.2, "bare_electron_affinity_eV": 3.91}, "fit": "5 cells of GeTe(100) on 4 of ScPdSb(100), with [031] along [01-1], in 80.1 Å² and 164 atoms; the film is strained by −4.8% and −4.8% in the plane and −0.4% along its normal", "values": {"valence_offset_eV": -0.08, "conduction_offset_eV": -0.2, "work_of_separation_J_per_m2": 1.21, "shortest_distance_across_A": 2.53, "interface_dipole_eV": 0.29, "alignment": "between types I and II, as the two valence edges are nearly level"}, "standard_errors": {}, "definitions": {"valence_offset_eV": "The film's valence edge less the substrate's.", "conduction_offset_eV": "The film's conduction edge less the substrate's.", "work_of_separation_J_per_m2": "The energy to part the interface into two relaxed slabs, with the film still strained.", "shortest_distance_across_A": "The shortest distance between an atom of the substrate and one of the film.", "interface_dipole_eV": "How far joining raises the film's levels against the substrate's, from where a common vacuum level puts them."}, "search": ["the learned potential PET-MAD, with D3's dispersion, relaxed 32 placings, and has a work of separation of 1.27 J/m² for this one", "ScPdSb(100) is made neutral by a partly filled outer plane, and ends, before relaxing and in 2 cells of its face, in Pd, Sc₂Sb₂ at 1.6 Å", "GeTe ends, before relaxing and in one cell of its face, in GeTe, GeTe at 3.0 Å"], "other_endings": [], "bonding": "shortest distance across 2.53 Å (Ge–Pd, the film's atom first); contacts within 1.17 times their covalent radii and 0.7 Å of both atoms' shortest: Ge–Pd 5.0 per nm² at 2.53–3.00 Å, Te–Pd 3.7 per nm² at 2.71–3.05 Å, Ge–Sc 3.7 per nm² at 2.82–3.36 Å, Ge–Sb 2.5 per nm² at 2.89–2.99 Å, Te–Sc 1.2 per nm² at 3.00 Å", "structure": {"cell_A": [[0.0, 8.949, 0.0], [-8.949, 0.0, 0.0], [0.0, 0.0, 57.6]], "symbols": "Pd Sc Sb Sc Sb Pd Pd Sc Sb Sc Sb Pd Pd Sc Sb Sc Sb Pd Pd Sc Sb Sc Sb Pd Pd Sc Sb Sc Sb Pd Pd Sc Sb Sc Sb Pd Pd Sc Sb Sc Sb Pd Pd Sc Sb Sc Sb Pd Pd Sc Sb Sc Sb Pd Pd Sc Sb Sc Sb Pd Pd Sc Sb Sc Sb Pd Pd Sc Sb Sc Sb Pd Pd Sc Sb Sc Sb Pd Pd Sc Sb Sc Sb Pd Ge Te Ge Te Ge Te Ge Te Ge Te Ge Te Ge Te Ge Te Ge Te Ge Te Ge Te Ge Te Ge Te Ge Te Ge Te Ge Te Ge Te Ge Te Ge Te Ge Te Ge Te Ge Te Ge Te Ge Te Ge Te Ge Te Ge Te Ge Te Ge Te Ge Te Ge Te Ge Te Ge Te Ge Te Ge Te Ge Te Ge Te Ge Te Ge Te Ge Te", "substrate_atoms": 84, "positions_from_the_learned_potential_A": [[-2.23, 4.47, 6.53], [-4.55, 4.48, 7.8], [-2.24, 2.1, 7.64], [-8.88, 4.47, 7.8], [-6.71, 2.37, 7.64], [-0.0, 6.71, 9.33], [-8.95, 2.24, 9.33], [-2.24, 6.72, 10.86], [-0.0, 4.47, 10.89], [-2.24, 2.23, 10.86], [-8.95, 8.95, 10.89], [-2.24, 4.47, 12.45], [-6.71, 4.47, 12.45], [-0.0, 0.0, 14.03], [-2.24, 2.24, 14.03], [0.0, 4.47, 14.03], [-6.71, 2.24, 14.03], [-0.0, 6.71, 15.61], [0.0, 2.24, 15.61], [-2.24, 6.71, 17.2], [-8.95, 4.47, 17.2], [-2.24, 2.24, 17.2], [-4.47, 4.47, 17.2], [-2.24, 4.47, 18.78], [-6.71, 4.47, 18.78], [-0.0, 0.0, 20.36], [-2.24, 2.24, 20.36], [0.0, 4.47, 20.36], [-6.71, 2.24, 20.36], [-8.95, 6.71, 21.94], [-8.95, 2.24, 21.94], [-6.71, 2.24, 23.49], [-0.01, 4.48, 23.53], [-6.71, 6.72, 23.49], [-0.0, 8.95, 23.52], [-2.24, 4.49, 25.1], [-6.71, 4.49, 25.07], [-0.02, 8.86, 26.65], [-2.3, 2.23, 26.64], [-0.03, 4.72, 26.74], [-2.22, 6.74, 26.69], [-0.1, 2.43, 28.08], [-6.71, 8.94, 6.53], [-0.07, 0.0, 7.8], [-6.71, 6.57, 7.64], [-4.4, 8.95, 7.8], [-2.24, 6.84, 7.64], [-4.47, 2.24, 9.33], [-4.47, 6.71, 9.33], [-6.71, 2.24, 10.86], [-4.48, 8.95, 10.89], [-6.71, 6.71, 10.86], [-4.47, 4.47, 10.89], [-6.71, 0.0, 12.45], [-2.24, 0.0, 12.45], [-4.47, 4.47, 14.03], [-6.71, 6.71, 14.03], [-4.47, 0.0, 14.03], [-2.24, 6.71, 14.03], [-4.47, 2.24, 15.61], [-4.47, 6.71, 15.61], [-6.71, 2.24, 17.2], [-4.47, 0.0, 17.2], [-6.71, 6.71, 17.2], [-8.95, 0.0, 17.2], [-6.71, 0.0, 18.78], [-2.24, 0.0, 18.78], [-4.47, 4.47, 20.36], [-6.71, 6.71, 20.36], [-4.47, 0.0, 20.36], [-2.24, 6.71, 20.36], [-4.47, 2.24, 21.94], [-4.47, 6.71, 21.94], [-2.24, 6.71, 23.51], [-4.48, 0.0, 23.51], [-2.24, 2.25, 23.51], [-4.47, 4.47, 23.51], [-6.7, 0.02, 25.09], [-2.26, 0.0, 25.07], [-4.45, 4.34, 26.67], [-6.73, 6.7, 26.64], [-4.47, 0.06, 26.73], [-6.79, 2.27, 26.61], [-4.46, 6.71, 28.17], [-4.13, 4.19, 50.79], [-6.76, 4.98, 51.07], [-6.8, 5.04, 48.19], [-4.08, 4.11, 48.01], [-4.1, 4.13, 45.04], [-6.78, 5.03, 45.04], [-6.78, 5.03, 42.08], [-4.1, 4.13, 42.08], [-4.1, 4.13, 39.12], [-6.78, 5.03, 39.12], [-6.78, 5.03, 36.16], [-4.1, 4.13, 36.16], [-4.1, 4.09, 33.32], [-6.78, 5.02, 33.23], [-6.86, 5.44, 29.27], [-4.16, 4.16, 29.66], [-0.55, 5.98, 50.79], [-3.18, 6.77, 51.07], [-3.22, 6.83, 48.19], [-0.51, 5.9, 48.01], [-0.52, 5.92, 45.04], [-3.2, 6.82, 45.04], [-3.2, 6.82, 42.08], [-0.52, 5.92, 42.08], [-0.52, 5.92, 39.12], [-3.2, 6.82, 39.12], [-3.2, 6.82, 36.16], [-0.52, 5.92, 36.16], [-0.46, 5.93, 33.05], [-3.21, 6.82, 33.25], [-3.17, 7.03, 30.31], [-0.53, 6.04, 30.19], [-2.34, 0.61, 50.79], [-4.97, 1.4, 51.07], [-5.01, 1.46, 48.19], [-2.3, 0.53, 48.01], [-2.31, 0.55, 45.04], [-4.99, 1.45, 45.04], [-4.99, 1.45, 42.08], [-2.31, 0.55, 42.08], [-2.31, 0.55, 39.12], [-4.99, 1.45, 39.12], [-4.99, 1.45, 36.16], [-2.31, 0.55, 36.16], [-2.28, 0.57, 33.12], [-4.99, 1.42, 33.24], [-5.1, 1.76, 28.92], [-2.37, 0.63, 30.34], [-7.71, 2.4, 50.79], [-1.39, 3.19, 51.07], [-1.43, 3.25, 48.19], [-7.66, 2.32, 48.01], [-7.68, 2.34, 45.04], [-1.41, 3.24, 45.04], [-1.41, 3.24, 42.08], [-7.68, 2.34, 42.08], [-7.68, 2.34, 39.12], [-1.41, 3.24, 39.12], [-1.41, 3.24, 36.16], [-7.68, 2.34, 36.16], [-7.63, 2.31, 33.24], [-1.4, 3.25, 33.19], [-1.42, 3.47, 29.94], [-7.51, 2.33, 30.31], [-5.92, 7.76, 50.79], [-8.55, 8.56, 51.07], [-8.59, 8.62, 48.19], [-5.87, 7.69, 48.01], [-5.89, 7.71, 45.04], [-8.57, 8.61, 45.04], [-8.57, 8.61, 42.08], [-5.89, 7.71, 42.08], [-5.89, 7.71, 39.12], [-8.57, 8.61, 39.12], [-8.57, 8.61, 36.16], [-5.89, 7.71, 36.16], [-5.9, 7.68, 33.14], [-8.59, 8.61, 33.3], [-8.78, 0.04, 29.49], [-6.03, 7.83, 30.23]], "relaxed_positions_A": [[-2.23, 4.47, 6.53], [-4.55, 4.48, 7.8], [-2.24, 2.1, 7.64], [-8.88, 4.47, 7.8], [-6.71, 2.37, 7.64], [-0.0, 6.71, 9.33], [-8.95, 2.24, 9.33], [-2.24, 6.72, 10.86], [-0.0, 4.47, 10.89], [-2.24, 2.23, 10.86], [-8.95, 8.95, 10.89], [-2.24, 4.47, 12.45], [-6.71, 4.47, 12.45], [0.0, 0.0, 14.03], [-2.24, 2.24, 14.03], [0.0, 4.47, 14.03], [-6.71, 2.24, 14.03], [0.0, 6.71, 15.61], [0.0, 2.24, 15.61], [-2.24, 6.71, 17.2], [-8.95, 4.47, 17.2], [-2.24, 2.24, 17.2], [-4.47, 4.47, 17.2], [-2.24, 4.47, 18.78], [-6.71, 4.47, 18.78], [0.0, 0.0, 20.36], [-2.24, 2.24, 20.36], [0.0, 4.47, 20.36], [-6.71, 2.24, 20.36], [-8.95, 6.71, 21.94], [-8.95, 2.24, 21.94], [-6.7, 2.24, 23.5], [-0.01, 4.48, 23.54], [-6.71, 6.72, 23.5], [-0.01, 8.95, 23.52], [-2.24, 4.5, 25.12], [-6.71, 4.5, 25.06], [-0.02, 8.85, 26.67], [-2.31, 2.24, 26.67], [-0.03, 4.69, 26.81], [-2.21, 6.76, 26.71], [-0.09, 2.35, 28.08], [-6.71, 8.94, 6.53], [-0.07, 0.0, 7.8], [-6.71, 6.57, 7.64], [-4.4, 8.95, 7.8], [-2.24, 6.84, 7.64], [-4.47, 2.24, 9.33], [-4.47, 6.71, 9.33], [-6.71, 2.24, 10.86], [-4.48, 8.95, 10.89], [-6.71, 6.71, 10.86], [-4.47, 4.47, 10.89], [-6.71, 0.0, 12.45], [-2.24, 0.0, 12.45], [-4.47, 4.47, 14.03], [-6.71, 6.71, 14.03], [-4.47, 0.0, 14.03], [-2.24, 6.71, 14.03], [-4.47, 2.24, 15.61], [-4.47, 6.71, 15.61], [-6.71, 2.24, 17.2], [-4.47, 0.0, 17.2], [-6.71, 6.71, 17.2], [-8.95, 0.0, 17.2], [-6.71, 0.0, 18.78], [-2.24, 0.0, 18.78], [-4.47, 4.47, 20.36], [-6.71, 6.71, 20.36], [-4.47, 0.0, 20.36], [-2.24, 6.71, 20.36], [-4.47, 2.24, 21.94], [-4.47, 6.71, 21.94], [-2.25, 6.72, 23.53], [-4.47, 0.0, 23.52], [-2.23, 2.26, 23.52], [-4.47, 4.48, 23.52], [-6.71, 0.02, 25.08], [-2.25, 0.02, 25.08], [-4.47, 4.42, 26.7], [-6.76, 6.7, 26.64], [-4.47, 0.07, 26.71], [-6.78, 2.27, 26.62], [-4.47, 6.77, 28.14], [-4.13, 4.14, 50.86], [-6.76, 4.94, 51.14], [-6.8, 4.99, 48.25], [-4.09, 4.07, 48.08], [-4.1, 4.08, 45.11], [-6.79, 4.98, 45.11], [-6.79, 4.98, 42.15], [-4.1, 4.08, 42.15], [-4.1, 4.08, 39.19], [-6.79, 4.98, 39.19], [-6.79, 4.98, 36.23], [-4.1, 4.08, 36.23], [-4.1, 4.07, 33.39], [-6.78, 4.96, 33.23], [-6.84, 5.35, 29.31], [-4.15, 4.16, 29.67], [-0.55, 5.93, 50.86], [-3.18, 6.73, 51.14], [-3.22, 6.78, 48.25], [-0.51, 5.86, 48.08], [-0.52, 5.87, 45.11], [-3.21, 6.77, 45.11], [-3.21, 6.77, 42.15], [-0.52, 5.87, 42.15], [-0.52, 5.87, 39.19], [-3.21, 6.77, 39.19], [-3.21, 6.77, 36.23], [-0.52, 5.87, 36.23], [-0.48, 5.88, 33.06], [-3.2, 6.75, 33.31], [-3.17, 6.97, 30.34], [-0.56, 5.97, 30.17], [-2.34, 0.56, 50.86], [-4.97, 1.36, 51.14], [-5.01, 1.41, 48.25], [-2.3, 0.49, 48.08], [-2.31, 0.51, 45.11], [-5.0, 1.4, 45.11], [-5.0, 1.4, 42.15], [-2.31, 0.51, 42.15], [-2.31, 0.51, 39.19], [-5.0, 1.4, 39.19], [-5.0, 1.4, 36.23], [-2.31, 0.51, 36.23], [-2.28, 0.52, 33.17], [-4.98, 1.38, 33.27], [-5.07, 1.76, 28.88], [-2.36, 0.58, 30.4], [-7.71, 2.35, 50.86], [-1.39, 3.15, 51.14], [-1.43, 3.2, 48.25], [-7.67, 2.28, 48.08], [-7.68, 2.3, 45.11], [-1.42, 3.19, 45.11], [-1.42, 3.19, 42.15], [-7.68, 2.3, 42.15], [-7.68, 2.3, 39.19], [-1.42, 3.19, 39.19], [-1.42, 3.19, 36.23], [-7.68, 2.3, 36.23], [-7.64, 2.29, 33.23], [-1.42, 3.2, 33.28], [-1.42, 3.37, 29.99], [-7.51, 2.33, 30.32], [-5.92, 7.72, 50.86], [-8.55, 8.52, 51.14], [-8.59, 8.57, 48.25], [-5.88, 7.65, 48.08], [-5.89, 7.66, 45.11], [-8.58, 8.56, 45.11], [-8.58, 8.56, 42.15], [-5.89, 7.66, 42.15], [-5.89, 7.66, 39.19], [-8.58, 8.56, 39.19], [-8.58, 8.56, 36.23], [-5.89, 7.66, 36.23], [-5.89, 7.65, 33.11], [-8.57, 8.55, 33.32], [-8.76, -0.03, 29.57], [-6.04, 7.8, 30.21]], "largest_force_eV_per_A": 0.028}, "notes_on_the_results": {"warnings": ["ScPdSb's bare levels, and so the dipole, are those of its partly filled plane, and may be far from a real surface's. So may the line-up, where the crystals hardly bond.", "In the slab of GeTe, the elements' potentials have shifted from the bulk's by amounts that differ by 0.27 eV, and their mean places its edges.", "Alone, the slab of GeTe has states deep in its gap, as a face that isn't fully reconstructed does. Its bare levels, the dipole and the work may therefore be far from a real surface's, and so may the line-up where the crystals hardly bond.", "The joined cell has next to no gap in r²SCAN, so the offsets depend on how the states there are filled.", "The joined cell has rearranged, moving an atom of Ge in GeTe by 1.5 Å, and another search could end elsewhere."]}, "run_times": ["structure search with the learned potential PET-MAD and D3 (164 atoms): 137 s on 16 vCPUs (Intel Xeon).", "r²SCAN+rVV10 potentials and edges of a bulk crystal in our DFT code, 2 runs (2 to 3 atoms): 3 to 10 s each on 16 vCPUs (AMD EPYC, Intel Xeon).", "HSE06 band edges of a bulk crystal in our DFT code, 2 runs (2 to 3 atoms): 5 to 9 s each on 16 vCPUs (AMD EPYC).", "r²SCAN+rVV10 relaxation of a slab in our DFT code, 3 runs (80 to 164 atoms): 108 to 474 s each on 16 vCPUs (AMD EPYC).", "r²SCAN+rVV10 single point of a slab in our DFT code (164 atoms): 653 s on 60 vCPUs (Intel Xeon).", "r²SCAN+rVV10 single point of a slab in our DFT code, 2 runs (80 to 84 atoms): 108 to 142 s each on 16 vCPUs (AMD EPYC, Intel Xeon)."]}